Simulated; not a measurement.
{"material": "P4/mmm MnPt(110) on F-43m AlP(110)", "family": "metals on semiconductors and insulators", "design": {"substrate": "AlP", "film": "MnPt", "fit": 1}, "method": "One abrupt interface between two stoichiometric slabs in vacuum, at 0 K, with the film strained to the substrate. Indices are on the axes of each space group's standard setting. Each crystal was relaxed beforehand in r²SCAN+rVV10 in VASP. The learned potential PET-MAD ranked its faces and endings, and with D3 chose the arrangement, and but for magnetic metals and some other magnets set the film's thinning and inner displacements and each slab's far face, which DFT holds as they are. r²SCAN+rVV10 in our DFT code (PAW, 480 eV, dipole correction) relaxed up to 6 Å on each side of the interface, and the same atoms of each slab alone, for up to three pairs of endings. The values are those of the pair with the highest work of separation less the cost of its two cuts, which is the potential's less what the bare slabs gain in DFT. Band edges are those of the unstrained bulk crystals in HSE06, plus any spin–orbit shift from r²SCAN in VASP, lined up by the atoms' potentials in each slab's middle, and followed to the interface along any field there.", "check_against_measurements": {"summary": "The barriers were compared with published measurements on 249 pairs, whatever face was measured and with a pair's two barriers related by its measured gap, and were 0.45 eV off for electrons and 0.53 for holes (root mean square), with the largest misses on wide gaps. Their differences between two substrates under one metal beat predicting none, though for electrons only narrowly without the gaps of over 5 eV, but those between two metals on one substrate didn't: they were 0.44 eV off against 0.38, though 70% of those measured at 0.2 eV or more had the right sign. The works were compared with those of 62 pairs, mostly from liquid drops on ceramics or glass and then raised by 28% (the median by which the solid metals' calculated surface energies exceed their liquids' measured surface tensions), and were 0.76 J/m² too high on average, most of all on nitrides, SiC and diamond, and their differences were worse than predicting none (1.04 against 0.54 J/m²). The dipole is unchecked. Where two metals' barriers were calculated to differ by 0.65 eV or more, the measured difference was typically a third of that, so a ranking of metals is the calculation's, and may not hold in real contacts. The 25 electron barriers that were calculated at 0.6 eV or less, with 1.5 eV or more for holes, were 0.5 eV too low on average. About a fifth of the library was added after this comparison: most of its magnets, ordered alloys and semimetals, every crystal of over 24 atoms, and those with Pr, Nd or a noble gas. Eleven electron barriers with those metals, seven of them Cr's, were then 0.77 eV off, or 0.43 without Cr on BN, which was 2.2 eV too low. Three more were stopped unfinished.", "properties": {"electron barrier": {"bar": "missed, with an error in a change of substrate of 0.63 eV, against a bar of 0.40 and 1.31 for predicting no change", "least_change_taken_as_resolved": "0.65 eV"}, "hole barrier": {"bar": "missed, with an error in a change of substrate of 0.80 eV, against a bar of 0.40 and 1.71 for predicting no change", "least_change_taken_as_resolved": "0.8 eV"}}, "failed": {"a barrier's change between two metals on one substrate": "an error of 0.44 eV, against a bar of 0.40 and 0.38 for predicting no change", "work of separation": "an error in a change of 1.04 J/m², against a bar of 0.45 and 0.54 for predicting no change"}}, "known_limit": "Against measurements of liquid metals on crystals with a gap, this method's works of separation did worse than predicting no change. They are those of ideal, clean faces, and can be many times the measured ones, above all on diamond, SiC and nitrides. Our DFT code often warns that a k-mesh, which is shifted off Γ, lacks the crystal's symmetry. For 107 bulk crystals with that warning, the HSE06 gaps were within 0.1 eV of VASP's. Its effect on the slabs is untested.", "warnings": ["r²SCAN often makes a magnetic metal's moments too large, as it may MnPt's.", "Nothing tests how far the two crystals would react in time, or whether this interface could be grown. Other faces, endings or oxygen contents can give very different values."], "substrate": {"formula": "AlP", "space_group": "F-43m", "lattice_lengths_A": [5.464, 5.464, 5.464], "face": "(110)", "cells_in_the_ending": 1, "outer_planes_before_relaxing": "AlP, AlP at 1.9 Å", "on_the_relaxed_bare_face": "each element's outermost atom lies at a depth of 0.0 Å for P and 0.6 Å for Al", "hse06_gap_eV": 2.27, "r2scan_rvv10_gap_without_spin_orbit_coupling_eV": 1.86, "spin_orbit_coupling_included": false, "bare_ionisation_energy_eV": 6.28, "bare_electron_affinity_eV": 4.02}, "film": {"formula": "MnPt", "space_group": "P4/mmm", "lattice_lengths_A": [2.826, 2.826, 3.649], "face": "(110)", "cells_in_the_ending": 1, "outer_planes_before_relaxing": "MnPt, MnPt at 2.0 Å", "on_the_relaxed_bare_face": "each element's outermost atom lies at a depth of 0.0 Å for Mn and 0.2 Å for Pt", "note": "The lattice lengths are the unstrained crystal's, and the bare levels the strained film's.", "bare_work_function_eV": 4.67}, "fit": "3 cells of MnPt(110) on 2 of AlP(110), with [1-10] along [1-10], in 42.2 Å² and 76 atoms; the film is strained by −0.2% and −3.3% in the plane and +1.9% along its normal", "values": {"electron_barrier_eV": 0.82, "hole_barrier_eV": 1.44, "work_of_separation_J_per_m2": 2.23, "shortest_distance_across_A": 2.33, "interface_dipole_eV": -0.17}, "standard_errors": {}, "definitions": {"electron_barrier_eV": "The substrate's conduction edge less the Fermi level.", "hole_barrier_eV": "The Fermi level less the substrate's valence edge.", "work_of_separation_J_per_m2": "The energy to part the interface into two relaxed slabs, with the film still strained.", "shortest_distance_across_A": "The shortest distance between an atom of the substrate and one of the film.", "interface_dipole_eV": "How far joining raises the film's levels against the substrate's, from where a common vacuum level puts them."}, "search": ["the learned potential PET-MAD, with D3's dispersion, relaxed 32 placings, and has a work of separation of 2.51 J/m² for this one", "AlP ends, before relaxing and in one cell of its face, in AlP, AlP at 1.9 Å", "MnPt ends, before relaxing and in one cell of its face, in MnPt, MnPt at 2.0 Å", "MnPt's (110) is (100) on the fcc-like axes that are often used for it", "the potential has no spin, and was given V in place of Mn", "in the search, magnetic MnPt kept its bulk's structure throughout"], "other_endings": [], "bonding": "shortest distance across 2.33 Å (Mn–P, the film's atom first); contacts within 1.17 times their covalent radii and 0.7 Å of both atoms' shortest: Mn–P 7.1 per nm² at 2.33–2.63 Å, Pt–Al 7.1 per nm² at 2.42–2.65 Å, Pt–P 4.7 per nm² at 2.54 Å, Mn–Al 4.7 per nm² at 2.74 Å", "magnetism": ["bulk MnPt is antiferromagnetic, with 4.0 µB on Mn, which came lowest from 6 collinear starts in VASP's r²SCAN before it was relaxed, by 72 meV for each magnetic atom; longer and non-collinear orders weren't tried, and the real crystal's may differ", "in our DFT code's spheres, which differ from VASP's, its magnetic atoms nearest the interface have 3.7 to 4.1 µB on Mn, against 4.2 µB on Mn at the bare face; inside the slab they have 4.0 µB on Mn", "MnPt's cells are counted as magnetic ones, and its slab's moments needn't cancel", "with spins started as in the bulk, the joined cell has −0.9 µB, and its parts 0.0"], "moments_of_the_structures_atoms_bohr_magnetons": [0.0, -0.0, -0.0, -0.0, 0.0, -0.0, -0.0, 0.0, 0.0, -0.0, -0.0, -0.0, 0.0, -0.0, 0.0, 0.0, 0.01, -0.01, -0.01, -0.04, -0.0, -0.0, -0.0, -0.0, -0.0, -0.0, -0.0, -0.0, -0.0, -0.0, -0.0, -0.0, -0.0, -0.0, -0.0, -0.0, 0.0, -0.01, -0.02, -0.05, -0.07, -4.18, 4.0, 0.02, -0.04, -3.97, 3.95, 0.02, -0.04, -3.91, 3.7, 0.09, -0.06, -4.18, 4.0, 0.02, -0.04, -3.98, 3.96, 0.02, -0.04, -3.95, 4.07, -0.02, -0.07, -4.18, 4.0, 0.02, -0.04, -3.98, 3.97, 0.02, -0.02, -3.96, 3.82, 0.11], "structure": {"cell_A": [[3.863, 0.0, 0.0], [0.0, 10.927, 0.0], [0.0, 0.0, 43.2]], "symbols": "Al P Al P Al P Al P Al P Al P Al P Al P Al P Al P Al P Al P Al P Al P Al P Al P Al P Al P Al P Al P Pt Mn Mn Pt Pt Mn Mn Pt Pt Mn Mn Pt Pt Mn Mn Pt Pt Mn Mn Pt Pt Mn Mn Pt Pt Mn Mn Pt Pt Mn Mn Pt Pt Mn Mn Pt", "substrate_atoms": 40, "positions_from_the_learned_potential_A": [[1.93, 2.33, 7.31], [3.86, 1.22, 6.7], [3.86, 0.0, 8.72], [1.93, 4.1, 8.81], [1.93, 2.72, 10.75], [0.0, 1.34, 10.71], [0.0, 0.0, 12.66], [1.93, 4.1, 12.66], [1.93, 2.73, 14.59], [0.0, 1.37, 14.59], [0.0, 0.0, 16.52], [1.93, 4.1, 16.52], [1.93, 2.73, 18.45], [0.0, 1.37, 18.45], [0.0, 0.05, 20.4], [1.93, 4.07, 20.41], [1.93, 2.85, 22.44], [3.86, 1.5, 22.33], [3.86, 10.8, 24.02], [1.93, 4.04, 24.67], [1.93, 7.79, 7.31], [3.86, 6.69, 6.7], [3.86, 5.47, 8.72], [1.93, 9.56, 8.81], [1.93, 8.18, 10.75], [0.0, 6.81, 10.71], [0.0, 5.46, 12.66], [1.93, 9.56, 12.66], [1.93, 8.2, 14.59], [0.0, 6.83, 14.59], [0.0, 5.46, 16.52], [1.93, 9.56, 16.52], [1.93, 8.2, 18.45], [0.0, 6.83, 18.45], [3.86, 5.4, 20.33], [1.93, 9.59, 20.37], [1.93, 8.06, 22.17], [3.86, 6.71, 22.25], [0.0, 5.99, 24.49], [1.93, 9.46, 23.97], [1.93, 0.42, 36.5], [3.86, 9.53, 36.5], [1.93, 9.53, 34.47], [3.86, 0.42, 34.47], [1.93, 0.42, 32.43], [3.86, 9.53, 32.43], [1.93, 9.53, 30.39], [3.86, 0.42, 30.39], [1.93, 0.42, 28.36], [3.86, 9.53, 28.36], [1.93, 9.53, 26.32], [3.86, 0.42, 26.32], [1.93, 4.06, 36.5], [3.86, 2.24, 36.5], [1.93, 2.24, 34.47], [3.86, 4.06, 34.47], [1.93, 4.06, 32.43], [3.86, 2.24, 32.43], [1.93, 2.24, 30.39], [3.86, 4.06, 30.39], [1.93, 4.06, 28.36], [3.86, 2.24, 28.36], [1.93, 2.24, 26.32], [3.86, 4.06, 26.32], [1.93, 7.7, 36.5], [3.86, 5.88, 36.5], [1.93, 5.88, 34.47], [3.86, 7.7, 34.47], [1.93, 7.7, 32.43], [3.86, 5.88, 32.43], [1.93, 5.88, 30.39], [3.86, 7.7, 30.39], [1.93, 7.7, 28.36], [3.86, 5.88, 28.36], [1.93, 5.88, 26.32], [3.86, 7.7, 26.32]], "relaxed_positions_A": [[1.93, 2.33, 7.31], [3.86, 1.22, 6.7], [3.86, 0.0, 8.72], [1.93, 4.1, 8.81], [1.93, 2.72, 10.75], [0.0, 1.34, 10.71], [0.0, 0.0, 12.66], [1.93, 4.1, 12.66], [1.93, 2.73, 14.59], [0.0, 1.37, 14.59], [0.0, 0.0, 16.52], [1.93, 4.1, 16.52], [1.93, 2.73, 18.45], [0.0, 1.37, 18.45], [0.0, 0.06, 20.44], [1.93, 4.08, 20.4], [1.93, 2.85, 22.43], [3.86, 1.51, 22.37], [3.86, 10.87, 24.13], [1.93, 4.08, 24.59], [1.93, 7.79, 7.31], [3.86, 6.69, 6.7], [3.86, 5.47, 8.72], [1.93, 9.56, 8.81], [1.93, 8.18, 10.75], [0.0, 6.81, 10.71], [0.0, 5.46, 12.66], [1.93, 9.56, 12.66], [1.93, 8.2, 14.59], [0.0, 6.83, 14.59], [0.0, 5.46, 16.52], [1.93, 9.56, 16.52], [1.93, 8.2, 18.45], [0.0, 6.83, 18.45], [3.86, 5.41, 20.35], [1.93, 9.59, 20.37], [1.93, 8.08, 22.19], [3.86, 6.72, 22.29], [0.0, 5.93, 24.49], [1.93, 9.57, 23.93], [1.93, 0.32, 36.53], [3.86, 9.43, 36.53], [1.93, 9.43, 34.5], [3.86, 0.32, 34.5], [1.93, 0.32, 32.46], [3.86, 9.43, 32.46], [1.93, 9.43, 30.44], [3.86, 0.33, 30.45], [1.93, 0.32, 28.46], [3.86, 9.41, 28.4], [1.93, 9.41, 26.25], [3.86, 0.32, 26.52], [1.93, 3.97, 36.53], [3.86, 2.14, 36.53], [1.93, 2.14, 34.5], [3.86, 3.97, 34.5], [1.93, 3.97, 32.46], [3.86, 2.14, 32.46], [1.93, 2.15, 30.43], [3.86, 3.96, 30.4], [1.93, 3.94, 28.32], [3.86, 2.17, 28.38], [1.93, 2.0, 26.2], [3.86, 3.93, 26.23], [1.93, 7.61, 36.53], [3.86, 5.79, 36.53], [1.93, 5.79, 34.5], [3.86, 7.61, 34.5], [1.93, 7.61, 32.46], [3.86, 5.79, 32.46], [1.93, 5.77, 30.42], [3.86, 7.59, 30.44], [1.93, 7.64, 28.42], [3.86, 5.77, 28.39], [1.93, 5.85, 26.44], [3.86, 7.53, 26.41]], "largest_force_eV_per_A": 0.074}, "run_times": ["structure search with the learned potential PET-MAD and D3 (76 atoms): 152 s on 16 vCPUs (AMD EPYC).", "r²SCAN+rVV10 potentials and edges of a bulk crystal in our DFT code (2 atoms): 12 s on 16 vCPUs (AMD EPYC).", "HSE06 band edges of a bulk crystal in our DFT code (2 atoms): 4 s on 16 vCPUs (AMD EPYC).", "r²SCAN+rVV10 relaxation of a slab in our DFT code, 3 runs (36 to 76 atoms): 22 to 475 s each on 16 vCPUs (AMD EPYC, Intel Xeon).", "r²SCAN+rVV10 single point of a slab in our DFT code, 3 runs (36 to 76 atoms): 17 to 219 s each on 16 vCPUs (AMD EPYC)."]}